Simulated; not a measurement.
{"material": "Cc Cu₂SiSe₃(010) on F-43m ScPtSb(110)", "family": "junctions of semiconductors and insulators", "design": {"substrate": "ScPtSb", "film": "Cu2SiSe3", "fit": 1}, "method": "One abrupt interface between two stoichiometric slabs in vacuum, at 0 K, with the film strained to the substrate. Indices are on the axes of each space group's standard setting. Each crystal was relaxed beforehand in r²SCAN+rVV10 in VASP. The learned potential PET-MAD ranked its faces and endings, and with D3 chose the arrangement, and but for magnetic metals and some other magnets set the film's thinning and inner displacements and each slab's far face, which DFT holds as they are. r²SCAN+rVV10 in our DFT code (PAW, 480 eV, dipole correction) relaxed up to 6 Å on each side of the interface, and the same atoms of each slab alone, for up to three pairs of endings. The values are those of the pair with the highest work of separation less the cost of its two cuts, which is the potential's less what the bare slabs gain in DFT. Band edges are those of the unstrained bulk crystals in HSE06, plus any spin–orbit shift from r²SCAN in VASP, lined up by the atoms' potentials in each slab's middle, and followed to the interface along any field there.", "check_against_measurements": {"summary": "The valence offsets were compared with published measurements on 103 pairs, whatever face was measured, and the conduction offsets on 40, many of them derived from measured gaps. They were 0.91 and 0.93 eV off (root mean square). Half of the valence offsets were within 0.38 eV, but 19 missed by over 1 eV, and the worst by 3.9 eV. Sorted afterwards, those with a face that is said to be made neutral by a partly filled plane, or with a warning of a field, did no better than predicting no change, and those with a gap of over 6 eV were about 1.2 eV off. The work and the dipole are unchecked. About a fifth of the library was added after this comparison: most of its magnets, ordered alloys and semimetals, every crystal of over 24 atoms, and those with Pr, Nd or a noble gas.", "properties": {"valence offset": {"bar": "missed, with a mean error in a change of 0.92 eV, against a bar of 0.35 and 1.76 for predicting no change", "least_change_taken_as_resolved": "0.95 eV"}, "conduction offset": {"bar": "missed, with a mean error in a change of 0.70 eV, against a bar of 0.35 and 1.42 for predicting no change", "least_change_taken_as_resolved": "0.95 eV"}}}, "known_limit": "Our DFT code often warns that a k-mesh, which is shifted off Γ, lacks the crystal's symmetry. For 107 bulk crystals with that warning, the HSE06 gaps were within 0.1 eV of VASP's. Its effect on the slabs is untested.", "warnings": ["Nothing tests how far the two crystals would react in time, or whether this interface could be grown. Other faces, endings or oxygen contents can give very different values."], "caution": "Some of these results are doubtful; see the notes after them.", "substrate": {"formula": "ScPtSb", "space_group": "F-43m", "lattice_lengths_A": [6.338, 6.338, 6.338], "face": "(110)", "cells_in_the_ending": 1, "outer_planes_before_relaxing": "ScPtSb, ScPtSb at 2.2 Å", "on_the_relaxed_bare_face": "each element's outermost atom lies at a depth of 0.0 Å for Sb, 0.3 Å for Sc and 0.4 Å for Pt", "hse06_gap_eV": 0.78, "r2scan_rvv10_gap_without_spin_orbit_coupling_eV": 0.75, "spin_orbit_coupling_included": true, "bare_ionisation_energy_eV": 4.0, "bare_electron_affinity_eV": 3.23}, "film": {"formula": "Cu2SiSe3", "space_group": "Cc", "lattice_lengths_A": [6.653, 11.686, 6.659], "face": "(010)", "cells_in_the_ending": 1, "outer_planes_before_relaxing": "CuSiSe₂, Cu₂Se₂ at 2.0 Å", "on_the_relaxed_bare_face": "each element's outermost atom lies at a depth of 0.0 Å for Se, 0.9 Å for Si and 0.9 Å for Cu", "note": "The lattice lengths are the unstrained crystal's, and the bare levels the strained film's.", "hse06_gap_eV": 1.41, "r2scan_rvv10_gap_without_spin_orbit_coupling_eV": 0.71, "spin_orbit_coupling_included": true, "bare_ionisation_energy_eV": 5.52, "bare_electron_affinity_eV": 4.1}, "fit": "2 cells of Cu₂SiSe₃(010) on 3 of ScPtSb(110), with [101] along [1-1-2], in 85.2 Å² and 186 atoms; the film is strained by +1.7% and −0.2% in the plane and −0.7% along its normal", "values": {"valence_offset_eV": -0.83, "conduction_offset_eV": -0.2, "work_of_separation_J_per_m2": 1.19, "shortest_distance_across_A": 2.34, "interface_dipole_eV": 0.68, "alignment": "staggered (type II), with the lower conduction edge in Cu₂SiSe₃ and the higher valence edge in ScPtSb"}, "standard_errors": {}, "definitions": {"valence_offset_eV": "The film's valence edge less the substrate's.", "conduction_offset_eV": "The film's conduction edge less the substrate's.", "work_of_separation_J_per_m2": "The energy to part the interface into two relaxed slabs, with the film still strained.", "shortest_distance_across_A": "The shortest distance between an atom of the substrate and one of the film.", "interface_dipole_eV": "How far joining raises the film's levels against the substrate's, from where a common vacuum level puts them."}, "search": ["the learned potential PET-MAD, with D3's dispersion, relaxed 32 placings, and has a work of separation of 1.34 J/m² for this one", "ScPtSb ends, before relaxing and in one cell of its face, in ScPtSb, ScPtSb at 2.2 Å", "Cu₂SiSe₃ ends, before relaxing and in one cell of its face, in CuSiSe₂, Cu₂Se₂ at 2.0 Å"], "other_endings": [], "bonding": "shortest distance across 2.34 Å (Si–Pt, the film's atom first); contacts within 1.17 times their covalent radii and 0.7 Å of both atoms' shortest: Si–Pt 2.3 per nm² at 2.34–2.38 Å, Cu–Sb 2.3 per nm² at 2.57–2.58 Å, Se–Pt 1.2 per nm² at 2.59 Å, Si–Sc 2.3 per nm² at 2.73–3.06 Å, Se–Sc 4.7 per nm² at 2.81–2.96 Å, Se–Sb 1.2 per nm² at 3.02 Å, Cu–Sc 1.2 per nm² at 3.17 Å", "structure": {"cell_A": [[4.482, 6.338, 0.0], [-8.964, 6.338, 0.0], [0.0, 0.0, 57.6]], "symbols": "Sc Pt Sb Sc Pt Sb Sc Pt Sb Sc Pt Sb Sc Pt Sb Sc Pt Sb Sc Pt Sb Sc Pt Sb Sc Pt Sb Sc Pt Sb Sc Pt Sb Sc Pt Sb Sc Pt Sb Sc Pt Sb Sc Pt Sb Sc Pt Sb Sc Pt Sb Sc Pt Sb Sc Pt Sb Sc Pt Sb Sc Pt Sb Sc Pt Sb Sc Pt Sb Sc Pt Sb Sc Pt Sb Sc Pt Sb Sc Pt Sb Sc Pt Sb Sc Pt Sb Sc Pt Sb Se Se Si Cu Se Cu Cu Se Cu Si Se Se Se Se Si Cu Se Cu Cu Se Cu Si Se Se Se Se Si Cu Se Cu Cu Se Cu Si Se Se Se Se Si Cu Se Cu Cu Se Cu Si Se Se Se Se Si Cu Se Cu Cu Se Cu Si Se Se Se Se Si Cu Se Cu Cu Se Cu Si Se Se Se Se Si Cu Se Cu Cu Se Cu Si Se Se Se Se Si Cu Se Cu Cu Se Cu Si Se Se", "substrate_atoms": 90, "positions_from_the_learned_potential_A": [[-2.24, 9.42, 7.03], [-4.48, 7.84, 7.11], [-2.24, 6.24, 6.75], [-4.48, 6.32, 9.16], [-2.24, 11.08, 9.18], [-4.48, 9.52, 9.18], [-2.24, 9.51, 11.42], [-4.48, 7.92, 11.42], [-2.24, 6.34, 11.42], [-4.48, 6.34, 13.66], [-2.24, 11.09, 13.66], [-4.48, 9.51, 13.66], [-2.24, 9.51, 15.9], [-4.48, 7.92, 15.9], [-2.24, 6.34, 15.9], [-4.48, 6.34, 18.14], [-2.24, 11.09, 18.14], [-4.48, 9.51, 18.14], [-2.24, 9.51, 20.38], [-4.48, 7.92, 20.38], [-2.24, 6.34, 20.38], [-4.47, 6.34, 22.62], [-6.71, 4.77, 22.62], [-4.47, 9.52, 22.6], [-2.2, 9.52, 24.84], [-4.47, 7.96, 24.84], [-2.23, 6.34, 24.89], [-4.53, 6.49, 27.1], [-6.73, 4.85, 27.02], [-4.42, 9.67, 26.95], [-6.72, 9.42, 7.03], [0.0, 1.5, 7.11], [-6.72, 6.24, 6.75], [-4.48, 12.66, 9.16], [2.24, 4.74, 9.18], [0.0, 3.18, 9.18], [2.24, 3.17, 11.42], [0.0, 1.58, 11.42], [-6.72, 6.34, 11.42], [0.0, 0.0, 13.66], [2.24, 4.75, 13.66], [-0.0, 3.17, 13.66], [2.24, 3.17, 15.9], [-0.0, 1.58, 15.9], [-6.72, 6.34, 15.9], [0.0, 0.0, 18.14], [2.24, 4.75, 18.14], [-0.0, 3.17, 18.14], [2.24, 3.17, 20.38], [-0.0, 1.58, 20.38], [-6.72, 6.34, 20.38], [-8.96, 6.34, 22.61], [2.24, 4.76, 22.59], [-0.01, 3.17, 22.61], [2.24, 3.18, 24.8], [-0.02, 1.59, 24.86], [-6.74, 6.37, 24.86], [-0.03, 0.23, 27.26], [2.39, 4.82, 27.0], [0.05, 3.31, 26.96], [-2.24, 3.08, 7.03], [0.0, 7.84, 7.11], [2.24, 6.24, 6.75], [0.0, 6.32, 9.16], [-2.24, 4.74, 9.18], [-4.48, 3.18, 9.18], [-2.24, 3.17, 11.42], [-0.0, 7.92, 11.42], [2.24, 6.34, 11.42], [-0.0, 6.34, 13.66], [-2.24, 4.75, 13.66], [0.0, 9.51, 13.66], [-2.24, 3.17, 15.9], [-0.0, 7.92, 15.9], [2.24, 6.34, 15.9], [-0.0, 6.34, 18.14], [-2.24, 4.75, 18.14], [0.0, 9.51, 18.14], [-2.24, 3.17, 20.38], [-0.0, 7.92, 20.38], [2.24, 6.34, 20.38], [-0.01, 6.32, 22.61], [-2.25, 4.75, 22.63], [0.0, 9.49, 22.62], [-2.26, 3.19, 24.9], [0.01, 7.86, 24.85], [2.25, 6.35, 24.84], [0.01, 6.34, 27.34], [-2.36, 4.86, 27.16], [-0.01, 9.43, 27.03], [-2.76, 4.85, 50.85], [-0.5, 8.21, 50.69], [-3.11, 2.83, 50.0], [-0.95, 6.02, 49.87], [-1.64, 1.72, 48.74], [-3.71, 5.59, 48.77], [0.65, 2.5, 48.63], [-6.08, 4.94, 48.51], [-2.64, 2.58, 46.74], [-0.51, 5.6, 46.71], [-2.69, 4.98, 46.68], [-0.46, 8.01, 46.63], [-6.06, 4.85, 44.79], [-1.58, 1.8, 44.73], [0.58, 2.44, 44.73], [-3.77, 5.75, 44.71], [-0.5, 8.12, 42.9], [-0.48, 5.73, 42.86], [-2.72, 2.57, 42.76], [-2.74, 4.95, 42.72], [0.71, 2.58, 40.91], [-3.9, 5.61, 40.89], [-6.06, 4.97, 40.89], [-1.58, 1.68, 40.83], [-2.69, 4.85, 38.99], [-0.46, 8.14, 38.93], [-2.78, 2.44, 38.93], [-0.41, 5.75, 38.91], [-1.62, 1.78, 37.1], [-3.84, 5.73, 37.06], [0.64, 2.57, 36.95], [-6.1, 4.95, 36.92], [-2.65, 2.58, 35.11], [-0.54, 5.61, 35.09], [-2.7, 4.97, 35.09], [-0.46, 8.02, 35.02], [-6.13, 4.88, 33.16], [-1.54, 1.71, 33.17], [0.59, 2.44, 33.1], [-3.89, 5.79, 33.2], [-0.45, 8.26, 31.3], [-0.67, 5.96, 31.74], [-2.49, 2.49, 31.14], [-2.73, 4.83, 31.37], [0.16, 2.59, 29.46], [-3.19, 5.49, 29.27], [-5.8, 5.21, 29.37], [-1.92, 1.38, 29.12], [-5.0, 11.19, 50.85], [-7.23, 8.21, 50.69], [-5.35, 9.17, 50.0], [-7.68, 6.02, 49.87], [-3.88, 8.06, 48.74], [3.01, 5.59, 48.77], [-1.59, 8.84, 48.63], [0.65, 4.94, 48.51], [-4.88, 8.92, 46.74], [-7.24, 5.6, 46.71], [-4.93, 11.31, 46.68], [-7.18, 8.01, 46.63], [0.67, 4.85, 44.79], [-3.82, 8.14, 44.73], [-1.66, 8.78, 44.73], [2.95, 5.75, 44.71], [-7.22, 8.12, 42.9], [-7.2, 5.73, 42.86], [-4.96, 8.91, 42.76], [-4.98, 11.29, 42.72], [-1.53, 8.92, 40.91], [2.82, 5.61, 40.89], [0.66, 4.97, 40.89], [-3.82, 8.02, 40.83], [-4.94, 11.18, 38.99], [-7.18, 8.14, 38.93], [-5.02, 8.78, 38.93], [-7.14, 5.75, 38.91], [-3.86, 8.12, 37.1], [2.88, 5.73, 37.06], [-1.6, 8.91, 36.95], [0.62, 4.95, 36.92], [-4.89, 8.92, 35.11], [-7.26, 5.61, 35.09], [-4.94, 11.31, 35.09], [-7.18, 8.02, 35.02], [0.77, 4.83, 33.3], [-3.84, 8.16, 33.12], [-1.66, 8.79, 33.11], [3.19, 5.68, 32.96], [-7.29, 8.15, 31.18], [-7.32, 5.77, 31.18], [-4.92, 8.73, 31.03], [-4.99, 11.1, 30.93], [-1.44, 9.08, 29.18], [2.48, 5.43, 29.29], [0.3, 5.05, 29.79], [-3.55, 7.9, 29.26]], "relaxed_positions_A": [[-2.24, 9.42, 7.03], [-4.48, 7.84, 7.11], [-2.24, 6.24, 6.75], [-4.48, 6.32, 9.16], [-2.24, 11.08, 9.18], [-4.48, 9.52, 9.18], [-2.24, 9.51, 11.42], [-4.48, 7.92, 11.42], [-2.24, 6.34, 11.42], [-4.48, 6.34, 13.66], [-2.24, 11.09, 13.66], [-4.48, 9.51, 13.66], [-2.24, 9.51, 15.9], [-4.48, 7.92, 15.9], [-2.24, 6.34, 15.9], [-4.48, 6.34, 18.14], [-2.24, 11.09, 18.14], [-4.48, 9.51, 18.14], [-2.24, 9.51, 20.38], [-4.48, 7.92, 20.38], [-2.24, 6.34, 20.38], [-4.47, 6.34, 22.63], [-6.71, 4.76, 22.61], [-4.48, 9.52, 22.6], [-2.21, 9.51, 24.83], [-4.48, 7.96, 24.85], [-2.23, 6.33, 24.9], [-4.56, 6.46, 27.11], [-6.76, 4.86, 26.98], [-4.42, 9.68, 26.97], [-6.72, 9.42, 7.03], [0.0, 1.5, 7.11], [-6.72, 6.24, 6.75], [-4.48, 12.66, 9.16], [2.24, 4.74, 9.18], [0.0, 3.18, 9.18], [2.24, 3.17, 11.42], [0.0, 1.58, 11.42], [-6.72, 6.34, 11.42], [0.0, 0.0, 13.66], [2.24, 4.75, 13.66], [0.0, 3.17, 13.66], [2.24, 3.17, 15.9], [0.0, 1.58, 15.9], [-6.72, 6.34, 15.9], [0.0, 0.0, 18.14], [2.24, 4.75, 18.14], [0.0, 3.17, 18.14], [2.24, 3.17, 20.38], [0.0, 1.58, 20.38], [-6.72, 6.34, 20.38], [-8.96, 6.34, 22.61], [2.24, 4.76, 22.6], [-0.01, 3.17, 22.61], [2.24, 3.17, 24.82], [-0.01, 1.59, 24.84], [-6.74, 6.37, 24.83], [0.01, 0.27, 27.27], [2.41, 4.83, 27.02], [0.05, 3.32, 26.96], [-2.24, 3.08, 7.03], [0.0, 7.84, 7.11], [2.24, 6.24, 6.75], [0.0, 6.32, 9.16], [-2.24, 4.74, 9.18], [-4.48, 3.18, 9.18], [-2.24, 3.17, 11.42], [0.0, 7.92, 11.42], [2.24, 6.34, 11.42], [0.0, 6.34, 13.66], [-2.24, 4.75, 13.66], [0.0, 9.51, 13.66], [-2.24, 3.17, 15.9], [0.0, 7.92, 15.9], [2.24, 6.34, 15.9], [0.0, 6.34, 18.14], [-2.24, 4.75, 18.14], [0.0, 9.51, 18.14], [-2.24, 3.17, 20.38], [0.0, 7.92, 20.38], [2.24, 6.34, 20.38], [-0.01, 6.32, 22.62], [-2.25, 4.75, 22.62], [0.01, 9.49, 22.62], [-2.26, 3.19, 24.9], [0.02, 7.87, 24.85], [2.25, 6.35, 24.85], [-0.04, 6.39, 27.36], [-2.36, 4.87, 27.16], [-0.01, 9.44, 27.04], [-2.76, 4.86, 50.88], [-0.5, 8.21, 50.73], [-3.11, 2.83, 50.04], [-0.95, 6.02, 49.9], [-1.64, 1.72, 48.77], [-3.71, 5.59, 48.81], [0.65, 2.5, 48.66], [-6.08, 4.94, 48.55], [-2.64, 2.58, 46.78], [-0.51, 5.6, 46.74], [-2.69, 4.98, 46.72], [-0.46, 8.01, 46.67], [-6.06, 4.85, 44.83], [-1.58, 1.8, 44.76], [0.58, 2.44, 44.77], [-3.77, 5.75, 44.74], [-0.5, 8.12, 42.94], [-0.48, 5.74, 42.9], [-2.72, 2.57, 42.79], [-2.74, 4.95, 42.76], [0.71, 2.58, 40.95], [-3.9, 5.61, 40.93], [-6.06, 4.97, 40.93], [-1.58, 1.68, 40.86], [-2.69, 4.85, 39.03], [-0.46, 8.14, 38.96], [-2.78, 2.44, 38.96], [-0.41, 5.75, 38.94], [-1.62, 1.78, 37.13], [-3.84, 5.74, 37.09], [0.64, 2.57, 36.99], [-6.1, 4.95, 36.95], [-2.65, 2.58, 35.14], [-0.54, 5.61, 35.12], [-2.7, 4.97, 35.12], [-0.46, 8.02, 35.06], [-6.13, 4.88, 33.18], [-1.55, 1.72, 33.19], [0.6, 2.41, 33.11], [-3.89, 5.8, 33.22], [-0.46, 8.23, 31.33], [-0.67, 5.91, 31.7], [-2.55, 2.48, 31.19], [-2.76, 4.84, 31.38], [0.18, 2.57, 29.43], [-3.17, 5.52, 29.26], [-5.79, 5.18, 29.37], [-1.97, 1.42, 29.15], [-5.0, 11.19, 50.88], [-7.23, 8.21, 50.73], [-5.35, 9.17, 50.04], [-7.68, 6.02, 49.9], [-3.88, 8.06, 48.77], [3.01, 5.59, 48.81], [-1.59, 8.84, 48.66], [0.65, 4.94, 48.55], [-4.88, 8.92, 46.78], [-7.24, 5.6, 46.74], [-4.93, 11.32, 46.72], [-7.18, 8.01, 46.67], [0.67, 4.85, 44.83], [-3.82, 8.14, 44.76], [-1.66, 8.78, 44.77], [2.95, 5.75, 44.74], [-7.22, 8.12, 42.94], [-7.2, 5.74, 42.9], [-4.96, 8.91, 42.79], [-4.98, 11.29, 42.76], [-1.53, 8.92, 40.95], [2.82, 5.61, 40.93], [0.66, 4.97, 40.93], [-3.82, 8.02, 40.86], [-4.94, 11.18, 39.03], [-7.18, 8.14, 38.96], [-5.02, 8.78, 38.96], [-7.14, 5.75, 38.94], [-3.86, 8.12, 37.13], [2.88, 5.74, 37.09], [-1.6, 8.91, 36.99], [0.62, 4.95, 36.95], [-4.89, 8.92, 35.14], [-7.26, 5.61, 35.12], [-4.94, 11.31, 35.12], [-7.18, 8.02, 35.06], [0.74, 4.83, 33.3], [-3.85, 8.16, 33.14], [-1.67, 8.8, 33.15], [3.07, 5.67, 33.03], [-7.28, 8.16, 31.19], [-7.27, 5.78, 31.17], [-4.92, 8.79, 31.06], [-4.98, 11.16, 31.0], [-1.37, 9.03, 29.18], [2.53, 5.46, 29.31], [0.34, 5.02, 29.78], [-3.56, 7.93, 29.28]], "largest_force_eV_per_A": 0.05}, "notes_on_the_results": {"warnings": ["The joined cell has next to no gap in r²SCAN, so the offsets depend on how the states there are filled."]}, "run_times": ["structure search with the learned potential PET-MAD and D3 (186 atoms): 232 s on 16 vCPUs (AMD EPYC).", "r²SCAN+rVV10 potentials and edges of a bulk crystal in our DFT code, 2 runs (3 to 12 atoms): 5 to 14 s each on 16 vCPUs (AMD EPYC).", "HSE06 band edges of a bulk crystal in our DFT code, 2 runs (3 to 12 atoms): 10 to 31 s each on 16 vCPUs (AMD EPYC).", "r²SCAN+rVV10 relaxation of a slab in our DFT code, 3 runs (90 to 186 atoms): 195 to 1,060 s each on 16 vCPUs (Intel Xeon).", "r²SCAN+rVV10 single point of a slab in our DFT code, 3 runs (90 to 186 atoms): 42 to 1,001 s each on 16 vCPUs (Intel Xeon)."]}